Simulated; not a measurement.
{"formula": "BaMg3In3", "space_group": "Pmmn", "property": "Bader charges", "method": {"name": "r²SCAN, with Bader's analysis of the density", "program": "our DFT code", "known_error": "In our tests on over 100 crystals, our DFT code's and VASP's mean charges of an element differed by 0.01 e in the median, and by about 0.3 e at most, in perchlorates, where our DFT code's match a calculation with all the electrons."}, "notes": ["Sites are numbered by element in the order of the structure's list, and are given only where an element's atoms differ by 0.05 e or more.", "A Bader charge is not an oxidation state: in a salt it's usually smaller, and in an alloy it also counts how the atoms share the space.", "Our own script averages the atoms' charges, and gives any maximum of the density on a bond between two like atoms of a non-metal or metalloid to those atoms.", "Electrons between the atoms, as in an electride, count as an atom's unless the density has a maximum there."], "values": {"mean_charges_e": {"Ba": 1.18, "Mg": 1.37, "In": -1.76}, "charges_of_unlike_sites_e": {"Mg1": 1.44, "Mg2": 1.34, "In1": -2.83, "In2": -1.23}, "mean_basin_volumes_Å3": {"Ba": 30.1, "Mg": 9.3, "In": 44.5}}, "structure": {"origin_choice": 2, "cell": {"a": 4.857, "b": 8.089, "c": 9.75}, "sites": [["Ba", "2a", 0.25, 0.25, 0.2509], ["Mg", "2b", 0.25, 0.75, 0.3496], ["Mg", "4e", 0.25, 0.0597, 0.8856], ["In", "2b", 0.25, 0.75, 0.0442], ["In", "4e", 0.25, 0.0393, 0.585]], "relaxed_in": "r²SCAN", "starting_structure": "a guess, made by putting other elements into another crystal's structure, and relaxing or resizing it with learned potentials"}, "ground_state": {"method": "r²SCAN", "program": "our DFT code", "energy_above_hull_meV_per_atom": 7, "magnetic_order": "none"}, "run_times": {"this_property": ["Our DFT code, r²SCAN single point with Bader charges (14 atoms, 240 k-points): 12 s on 16 vCPUs (AMD EPYC)."]}}